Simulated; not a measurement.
{"formula": "YNb3Se6", "space_group": "P6_3/mcm", "property": "Bader charges", "method": {"name": "r²SCAN, with Bader's analysis of the density", "program": "our DFT code", "known_error": "In our tests on over 100 crystals, our DFT code's and VASP's mean charges of an element differed by 0.01 e in the median, and by about 0.3 e at most, in perchlorates, where our DFT code's match a calculation with all the electrons."}, "notes": ["A Bader charge is not an oxidation state: in a salt it's usually smaller, and in an alloy it also counts how the atoms share the space.", "Our own script averages the atoms' charges, and gives any maximum of the density on a bond between two like atoms of a non-metal or metalloid to those atoms."], "caution": "The crystal's structure or ground state is in some doubt; see the notes after the results.", "values": {"mean_charges_e": {"Y": 1.94, "Nb": 1.35, "Se": -1.0}, "mean_basin_volumes_Å3": {"Y": 15.6, "Nb": 14.8, "Se": 28.2}}, "structure": {"cell": {"a": 6.078, "c": 14.319}, "sites": [["Y", "2b", 0, 0, 0], ["Nb", "2a", 0, 0, 0.25], ["Nb", "4c", "1/3", "2/3", 0.25], ["Se", "12k", 0.3394, 0, 0.134]], "relaxed_in": "r²SCAN", "starting_structure": "a guess, made by putting other elements into another crystal's structure, and relaxing or resizing it with learned potentials"}, "ground_state": {"method": "r²SCAN", "program": "our DFT code", "energy_above_hull_meV_per_atom": 0, "magnetic_order": "none"}, "notes_on_the_results": {"notes": ["The remaining notes are on the crystal's structure and ground state.", "In r²SCAN, a gap as narrow as this crystal's is often half the real one, or less."]}, "run_times": {"this_property": ["Our DFT code, r²SCAN single point with Bader charges (20 atoms, 108 k-points): 70 s on 4 vCPUs (Intel Xeon)."]}}